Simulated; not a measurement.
{"material": "Fm-3m CoSi₂(110) on Cmc2₁ Ca₃Ti₂O₇(100)", "family": "metals on semiconductors and insulators", "design": {"substrate": "Ca3Ti2O7", "film": "CoSi2", "fit": 1}, "method": "One abrupt interface between two stoichiometric slabs in vacuum, at 0 K, with the film strained to the substrate. Indices are on the axes of each space group's standard setting. Each crystal was relaxed beforehand in r²SCAN+rVV10 in VASP. The learned potential PET-MAD ranked its faces and endings, and with D3 chose the arrangement, and but for magnetic metals and some other magnets set the film's thinning and inner displacements and each slab's far face, which DFT holds as they are. r²SCAN+rVV10 in our DFT code (PAW, 480 eV, dipole correction) relaxed up to 6 Å on each side of the interface, and the same atoms of each slab alone, for up to three pairs of endings. The values are those of the pair with the highest work of separation less the cost of its two cuts, which is the potential's less what the bare slabs gain in DFT. Band edges are those of the unstrained bulk crystals in HSE06, plus any spin–orbit shift from r²SCAN in VASP, lined up by the atoms' potentials in each slab's middle, and followed to the interface along any field there.", "check_against_measurements": {"summary": "The barriers were compared with published measurements on 249 pairs, whatever face was measured and with a pair's two barriers related by its measured gap, and were 0.45 eV off for electrons and 0.53 for holes (root mean square), with the largest misses on wide gaps. Their differences between two substrates under one metal beat predicting none, though for electrons only narrowly without the gaps of over 5 eV, but those between two metals on one substrate didn't: they were 0.44 eV off against 0.38, though 70% of those measured at 0.2 eV or more had the right sign. The works were compared with those of 62 pairs, mostly from liquid drops on ceramics or glass and then raised by 28% (the median by which the solid metals' calculated surface energies exceed their liquids' measured surface tensions), and were 0.76 J/m² too high on average, most of all on nitrides, SiC and diamond, and their differences were worse than predicting none (1.04 against 0.54 J/m²). The dipole is unchecked. Where two metals' barriers were calculated to differ by 0.65 eV or more, the measured difference was typically a third of that, so a ranking of metals is the calculation's, and may not hold in real contacts. The 25 electron barriers that were calculated at 0.6 eV or less, with 1.5 eV or more for holes, were 0.5 eV too low on average. About a fifth of the library was added after this comparison: most of its magnets, ordered alloys and semimetals, every crystal of over 24 atoms, and those with Pr, Nd or a noble gas. Eleven electron barriers with those metals, seven of them Cr's, were then 0.77 eV off, or 0.43 without Cr on BN, which was 2.2 eV too low. Three more were stopped unfinished.", "properties": {"electron barrier": {"bar": "missed, with an error in a change of substrate of 0.63 eV, against a bar of 0.40 and 1.31 for predicting no change", "least_change_taken_as_resolved": "0.65 eV"}, "hole barrier": {"bar": "missed, with an error in a change of substrate of 0.80 eV, against a bar of 0.40 and 1.71 for predicting no change", "least_change_taken_as_resolved": "0.8 eV"}}, "failed": {"a barrier's change between two metals on one substrate": "an error of 0.44 eV, against a bar of 0.40 and 0.38 for predicting no change", "work of separation": "an error in a change of 1.04 J/m², against a bar of 0.45 and 0.54 for predicting no change"}}, "known_limit": "Against measurements of liquid metals on crystals with a gap, this method's works of separation did worse than predicting no change. They are those of ideal, clean faces, and can be many times the measured ones, above all on diamond, SiC and nitrides. Our DFT code often warns that a k-mesh, which is shifted off Γ, lacks the crystal's symmetry. For 107 bulk crystals with that warning, the HSE06 gaps were within 0.1 eV of VASP's. Its effect on the slabs is untested.", "warnings": ["Nothing tests how far the two crystals would react in time, or whether this interface could be grown. Other faces, endings or oxygen contents can give very different values."], "caution": "Some of these results are doubtful; see the notes after them.", "substrate": {"formula": "Ca3Ti2O7", "space_group": "Cmc2_1", "lattice_lengths_A": [19.41, 5.4, 5.436], "face": "(100)", "cells_in_the_ending": 1, "outer_planes_before_relaxing": "Ca₂O₂, Ti₂O₂ at 1.8 Å, O₂ at 2.2 Å", "on_the_relaxed_bare_face": "each element's outermost atom lies at a depth of 0.0 Å for O, 0.2 Å for Ca and 1.9 Å for Ti", "hse06_gap_eV": 4.03, "r2scan_rvv10_gap_without_spin_orbit_coupling_eV": 2.87, "spin_orbit_coupling_included": false, "bare_ionisation_energy_eV": 5.39, "bare_electron_affinity_eV": 1.35}, "film": {"formula": "CoSi2", "space_group": "Fm-3m", "lattice_lengths_A": [5.308, 5.308, 5.308], "face": "(110)", "cells_in_the_ending": 1, "outer_planes_before_relaxing": "CoSi₂, CoSi₂ at 1.9 Å", "on_the_relaxed_bare_face": "each element's outermost atom lies at a depth of 0.0 Å for Co and 0.1 Å for Si", "note": "The lattice lengths are the unstrained crystal's, and the bare levels the strained film's.", "bare_work_function_eV": 5.04}, "fit": "3 cells of CoSi₂(110) on 2 of Ca₃Ti₂O₇(100), with [001] along [010], in 58.7 Å² and 159 atoms; the film is strained by +1.7% and −3.5% in the plane and +0.7% along its normal", "values": {"electron_barrier_eV": 0.5, "hole_barrier_eV": 3.53, "work_of_separation_J_per_m2": 1.08, "shortest_distance_across_A": 1.7, "interface_dipole_eV": 3.19}, "standard_errors": {"electron_barrier_eV": 0.2, "hole_barrier_eV": 0.2, "interface_dipole_eV": 0.2}, "definitions": {"electron_barrier_eV": "The substrate's conduction edge less the Fermi level.", "hole_barrier_eV": "The Fermi level less the substrate's valence edge.", "work_of_separation_J_per_m2": "The energy to part the interface into two relaxed slabs, with the film still strained.", "shortest_distance_across_A": "The shortest distance between an atom of the substrate and one of the film.", "interface_dipole_eV": "How far joining raises the film's levels against the substrate's, from where a common vacuum level puts them.", "standard_errors": "Rough allowances for tied endings, a field in a slab, charge in r²SCAN's bands or a semimetal's gap on the k-mesh. They aren't statistical, and leave out the method's own error."}, "search": ["the learned potential PET-MAD, with D3's dispersion, relaxed 32 placings, and has a work of separation of 1.19 J/m² for this one", "Ca₃Ti₂O₇ ends, before relaxing and in one cell of its face, in Ca₂O₂, Ti₂O₂ at 1.8 Å, O₂ at 2.2 Å", "CoSi₂ ends, before relaxing and in one cell of its face, in CoSi₂, CoSi₂ at 1.9 Å"], "other_endings": [], "bonding": "shortest distance across 1.70 Å (Si–O, the film's atom first); contacts within 1.17 times their covalent radii and 0.7 Å of both atoms' shortest: Si–O 1.7 per nm² at 1.70 Å, Co–O 3.4 per nm² at 2.17–2.18 Å, Co–Ca 1.7 per nm² at 2.73 Å, Si–Ca 10.2 per nm² at 2.94–3.24 Å", "structure": {"cell_A": [[5.4, 0.0, 0.0], [0.0, 10.871, 0.0], [0.0, 0.0, 44.8]], "symbols": "O O Ca Ca O O Ti Ti O O Ca Ca O O O O Ti Ti O O Ca Ca O O O O Ca Ca O O Ti Ti O O Ca Ca O O O O Ti Ti O O Ca Ca O O O O Ca Ca O O Ti Ti O O Ca Ca O O O O Ti Ti O O Ca Ca O O O O Ca Ca O O Ti Ti O O Ca Ca O O O O Ti Ti O O Ca Ca O O Co Si Si Co Si Si Co Si Si Co Si Si Co Si Si Co Si Si Co Si Si Co Si Si Co Si Si Co Si Si Co Si Si Co Si Si Co Si Si Co Si Si Co Si Si Co Si Si Co Si Si Co Si Si Co Si Si Co Si Si Co Si Si", "substrate_atoms": 96, "positions_from_the_learned_potential_A": [[1.7, 2.78, 6.93], [3.7, 0.07, 6.93], [1.46, 0.46, 7.14], [3.95, 3.18, 7.14], [0.25, 4.52, 8.55], [5.15, 1.8, 8.55], [1.35, 2.98, 8.78], [4.05, 0.26, 8.79], [2.46, 1.29, 9.09], [2.95, 4.01, 9.09], [4.04, 2.73, 10.75], [1.36, 0.01, 10.75], [4.43, 0.29, 10.73], [0.97, 3.01, 10.73], [2.91, 4.06, 12.36], [2.49, 1.34, 12.36], [4.05, 0.23, 12.65], [1.35, 2.95, 12.65], [5.19, 1.77, 12.89], [0.21, 4.49, 12.89], [4.01, 3.12, 14.36], [1.39, 0.41, 14.36], [3.71, 0.1, 14.56], [1.69, 2.82, 14.56], [4.39, 2.82, 16.59], [1.01, 0.1, 16.59], [4.09, 0.41, 16.79], [1.31, 3.12, 16.79], [2.91, 4.49, 18.26], [2.49, 1.77, 18.26], [4.05, 2.95, 18.5], [1.35, 0.23, 18.5], [5.19, 1.34, 18.79], [0.21, 4.06, 18.79], [1.32, 2.71, 20.44], [4.05, 0.09, 20.4], [1.74, 0.27, 20.45], [3.66, 3.0, 20.42], [0.22, 4.1, 22.1], [5.18, 1.28, 22.06], [1.31, 0.22, 22.4], [4.02, 2.92, 22.44], [2.44, 1.74, 22.65], [2.89, 4.48, 22.69], [1.29, 3.17, 24.13], [4.08, 0.34, 24.12], [0.97, 10.75, 24.26], [4.45, 2.72, 24.15], [1.7, 8.22, 6.93], [3.7, 5.5, 6.93], [1.46, 5.89, 7.14], [3.95, 8.62, 7.14], [0.25, 9.96, 8.55], [5.15, 7.24, 8.55], [1.35, 8.41, 8.78], [4.05, 5.7, 8.79], [2.46, 6.73, 9.09], [2.95, 9.45, 9.09], [4.04, 8.17, 10.75], [1.36, 5.44, 10.75], [4.43, 5.73, 10.73], [0.97, 8.44, 10.73], [2.91, 9.5, 12.36], [2.49, 6.78, 12.36], [4.05, 5.66, 12.65], [1.35, 8.38, 12.65], [5.19, 7.2, 12.89], [0.21, 9.92, 12.89], [4.01, 8.56, 14.36], [1.39, 5.84, 14.36], [3.71, 5.54, 14.56], [1.69, 8.26, 14.56], [4.39, 8.26, 16.59], [1.01, 5.54, 16.59], [4.09, 5.84, 16.79], [1.31, 8.56, 16.79], [2.91, 9.92, 18.26], [2.49, 7.2, 18.26], [4.05, 8.38, 18.5], [1.35, 5.66, 18.5], [5.19, 6.78, 18.79], [0.21, 9.5, 18.79], [1.3, 8.14, 20.37], [4.08, 5.39, 20.45], [1.74, 5.76, 20.45], [3.62, 8.47, 20.41], [0.21, 9.45, 22.02], [5.23, 6.85, 22.09], [1.35, 5.64, 22.38], [4.01, 8.4, 22.18], [2.64, 7.17, 22.59], [2.95, 9.87, 22.64], [1.29, 8.43, 23.87], [4.06, 5.93, 24.15], [1.02, 5.83, 24.26], [4.47, 8.26, 24.68], [1.1, 6.55, 37.87], [2.48, 8.37, 37.8], [5.11, 8.36, 37.81], [3.8, 8.36, 35.94], [5.2, 6.55, 35.99], [2.4, 6.55, 36.0], [1.1, 6.55, 34.11], [2.49, 8.36, 34.07], [5.12, 8.36, 34.07], [3.8, 8.36, 32.21], [5.19, 6.55, 32.21], [2.41, 6.55, 32.21], [1.09, 6.62, 30.26], [2.54, 8.36, 30.28], [5.06, 8.36, 30.26], [3.78, 8.36, 28.23], [5.24, 6.59, 28.31], [2.37, 6.54, 28.36], [1.13, 6.41, 26.3], [2.23, 8.35, 26.63], [5.02, 8.37, 26.29], [1.1, 10.18, 37.87], [2.48, 1.12, 37.8], [5.11, 1.12, 37.81], [3.8, 1.12, 35.94], [5.2, 10.18, 35.99], [2.4, 10.18, 36.0], [1.1, 10.17, 34.11], [2.49, 1.12, 34.07], [5.12, 1.12, 34.07], [3.8, 1.12, 32.21], [5.19, 10.18, 32.21], [2.41, 10.18, 32.21], [1.1, 10.11, 30.27], [2.44, 1.08, 30.39], [5.17, 1.08, 30.39], [3.81, 1.05, 28.6], [5.23, 10.14, 28.34], [2.36, 10.18, 28.35], [1.09, 10.28, 26.28], [2.56, 1.21, 26.7], [5.11, 1.22, 26.77], [1.1, 2.93, 37.87], [2.48, 4.74, 37.8], [5.11, 4.74, 37.81], [3.8, 4.74, 35.94], [5.2, 2.93, 35.99], [2.4, 2.93, 36.0], [1.1, 2.93, 34.11], [2.49, 4.74, 34.07], [5.12, 4.74, 34.07], [3.8, 4.74, 32.21], [5.19, 2.93, 32.21], [2.41, 2.93, 32.21], [1.11, 2.92, 30.37], [2.44, 4.77, 30.39], [5.17, 4.77, 30.39], [3.81, 4.8, 28.61], [5.13, 2.93, 28.6], [2.51, 2.93, 28.59], [1.15, 2.94, 26.85], [2.6, 4.65, 26.69], [5.08, 4.64, 26.74]], "relaxed_positions_A": [[1.7, 2.78, 6.93], [3.7, 0.07, 6.93], [1.46, 0.46, 7.14], [3.95, 3.18, 7.14], [0.25, 4.52, 8.55], [5.15, 1.8, 8.55], [1.35, 2.98, 8.78], [4.05, 0.26, 8.79], [2.46, 1.29, 9.09], [2.95, 4.01, 9.09], [4.04, 2.73, 10.75], [1.36, 0.01, 10.75], [4.43, 0.29, 10.73], [0.97, 3.01, 10.73], [2.91, 4.06, 12.36], [2.49, 1.34, 12.36], [4.05, 0.23, 12.65], [1.35, 2.95, 12.65], [5.19, 1.77, 12.89], [0.21, 4.49, 12.89], [4.01, 3.12, 14.36], [1.39, 0.41, 14.36], [3.71, 0.1, 14.56], [1.69, 2.82, 14.56], [4.39, 2.82, 16.59], [1.01, 0.1, 16.59], [4.09, 0.41, 16.79], [1.31, 3.12, 16.79], [2.91, 4.49, 18.26], [2.49, 1.77, 18.26], [4.05, 2.95, 18.5], [1.35, 0.23, 18.5], [5.19, 1.34, 18.79], [0.21, 4.06, 18.79], [1.32, 2.69, 20.45], [4.05, 0.1, 20.4], [1.74, 0.26, 20.43], [3.66, 2.99, 20.41], [0.23, 4.09, 22.07], [5.18, 1.28, 22.04], [1.31, 0.22, 22.42], [4.04, 2.92, 22.43], [2.44, 1.76, 22.65], [2.91, 4.49, 22.67], [1.31, 3.19, 24.13], [4.09, 0.37, 24.12], [0.97, 10.76, 24.23], [4.49, 2.72, 24.13], [1.7, 8.22, 6.93], [3.7, 5.5, 6.93], [1.46, 5.89, 7.14], [3.95, 8.62, 7.14], [0.25, 9.96, 8.55], [5.15, 7.24, 8.55], [1.35, 8.41, 8.78], [4.05, 5.7, 8.79], [2.46, 6.73, 9.09], [2.95, 9.45, 9.09], [4.04, 8.17, 10.75], [1.36, 5.44, 10.75], [4.43, 5.73, 10.73], [0.97, 8.44, 10.73], [2.91, 9.5, 12.36], [2.49, 6.78, 12.36], [4.05, 5.66, 12.65], [1.35, 8.38, 12.65], [5.19, 7.2, 12.89], [0.21, 9.92, 12.89], [4.01, 8.56, 14.36], [1.39, 5.84, 14.36], [3.71, 5.54, 14.56], [1.69, 8.26, 14.56], [4.39, 8.26, 16.59], [1.01, 5.54, 16.59], [4.09, 5.84, 16.79], [1.31, 8.56, 16.79], [2.91, 9.92, 18.26], [2.49, 7.2, 18.26], [4.05, 8.38, 18.5], [1.35, 5.66, 18.5], [5.19, 6.78, 18.79], [0.21, 9.5, 18.79], [1.3, 8.14, 20.38], [4.08, 5.38, 20.46], [1.75, 5.76, 20.43], [3.62, 8.48, 20.41], [0.22, 9.44, 22.02], [5.23, 6.85, 22.08], [1.35, 5.64, 22.38], [4.01, 8.4, 22.17], [2.62, 7.18, 22.59], [2.96, 9.88, 22.64], [1.3, 8.45, 23.89], [4.06, 5.94, 24.15], [1.01, 5.81, 24.24], [4.49, 8.25, 24.72], [1.09, 6.54, 37.94], [2.47, 8.35, 37.88], [5.1, 8.35, 37.88], [3.79, 8.35, 36.01], [5.19, 6.54, 36.07], [2.39, 6.54, 36.07], [1.09, 6.54, 34.18], [2.48, 8.35, 34.14], [5.11, 8.35, 34.15], [3.79, 8.35, 32.28], [5.18, 6.54, 32.28], [2.4, 6.54, 32.28], [1.09, 6.61, 30.33], [2.54, 8.35, 30.32], [5.03, 8.35, 30.3], [3.77, 8.35, 28.28], [5.21, 6.55, 28.36], [2.37, 6.51, 28.41], [1.12, 6.38, 26.33], [2.23, 8.33, 26.68], [5.01, 8.35, 26.34], [1.09, 10.17, 37.94], [2.47, 1.11, 37.88], [5.1, 1.11, 37.88], [3.79, 1.1, 36.01], [5.19, 10.16, 36.07], [2.39, 10.16, 36.07], [1.09, 10.16, 34.18], [2.48, 1.1, 34.14], [5.11, 1.1, 34.15], [3.79, 1.11, 32.28], [5.18, 10.16, 32.28], [2.4, 10.16, 32.28], [1.09, 10.09, 30.33], [2.44, 1.08, 30.45], [5.15, 1.08, 30.45], [3.8, 1.07, 28.66], [5.2, 10.14, 28.38], [2.36, 10.18, 28.4], [1.09, 10.27, 26.34], [2.58, 1.19, 26.73], [5.09, 1.2, 26.82], [1.09, 2.92, 37.94], [2.47, 4.73, 37.88], [5.1, 4.73, 37.88], [3.79, 4.73, 36.01], [5.19, 2.92, 36.07], [2.39, 2.92, 36.07], [1.09, 2.92, 34.18], [2.48, 4.73, 34.14], [5.11, 4.73, 34.15], [3.79, 4.73, 32.28], [5.18, 2.92, 32.28], [2.4, 2.92, 32.28], [1.1, 2.92, 30.45], [2.44, 4.76, 30.45], [5.15, 4.76, 30.45], [3.8, 4.77, 28.65], [5.15, 2.92, 28.65], [2.47, 2.92, 28.65], [1.15, 2.93, 26.84], [2.62, 4.64, 26.72], [5.05, 4.62, 26.77]], "largest_force_eV_per_A": 0.025}, "notes_on_the_results": {"warnings": ["The Fermi level has reached r²SCAN's own conduction band, whose carriers hold it back, so the barriers are less sure. The edges are read just behind the relaxed atoms.", "The crystals have begun to react or mix, and the values include that. These atoms have lost at least half of their shortest bonds to their own crystal, and are bonded to the other: 1 O of Ca₃Ti₂O₇ (from Ti to Si)."]}, "run_times": ["structure search with the learned potential PET-MAD and D3 (159 atoms): 322 s on 16 vCPUs (AMD EPYC).", "r²SCAN+rVV10 potentials and edges of a bulk crystal in our DFT code (24 atoms): 9 s on 16 vCPUs (AMD EPYC).", "HSE06 band edges of a bulk crystal in our DFT code (24 atoms): 19 s on 60 vCPUs (AMD EPYC).", "r²SCAN+rVV10 relaxation of a slab in our DFT code, 3 runs (63 to 159 atoms): 93 to 362 s each on 16 vCPUs (AMD EPYC).", "r²SCAN+rVV10 single point of a slab in our DFT code, 3 runs (63 to 159 atoms): 49 to 409 s each on 16 vCPUs (AMD EPYC)."]}